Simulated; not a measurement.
{"formula": "Ta3SiS6", "space_group": "P6_3/mcm", "property": "Bader charges", "method": {"name": "r²SCAN, with Bader's analysis of the density", "program": "our DFT code", "known_error": "In our tests on over 100 crystals, our DFT code's and VASP's mean charges of an element differed by 0.01 e in the median, and by about 0.3 e at most, in perchlorates, where our DFT code's match a calculation with all the electrons."}, "notes": ["Sites are numbered by element in the order of the structure's list, and are given only where an element's atoms differ by 0.05 e or more.", "A Bader charge is not an oxidation state: in a salt it's usually smaller, and in an alloy it also counts how the atoms share the space.", "Our own script averages the atoms' charges, and gives any maximum of the density on a bond between two like atoms of a non-metal or metalloid to those atoms.", "Electrons between the atoms, as in an electride, count as an atom's unless the density has a maximum there.", "The values leave out spin–orbit coupling."], "structure": {"cell": {"a": 5.747, "c": 13.08}, "sites": [["Ta", "2a", 0, 0, 0.25], ["Ta", "4c", "1/3", "2/3", 0.25], ["Si", "2b", 0, 0, 0], ["S", "12k", 0.3322, 0, 0.1297]], "relaxed_in": "r²SCAN", "starting_structure": "a guess, made by putting other elements into another crystal's structure, and relaxing or resizing it with learned potentials"}, "values": {"mean_charges_e": {"Ta": 1.66, "Si": 1.14, "S": -1.02}, "charges_of_unlike_sites_e": {"Ta1": 1.71, "Ta2": 1.64}, "mean_basin_volumes_Å3": {"Ta": 13.1, "Si": 13.8, "S": 22.3}}, "ground_state": {"method": "r²SCAN", "program": "our DFT code", "energy_above_hull_meV_per_atom": 84, "magnetic_order": "none"}, "run_times": {"this_property": ["Our DFT code, r²SCAN single point with Bader charges (20 atoms, 324 k-points): 14 s on 16 vCPUs (AMD EPYC)."]}}